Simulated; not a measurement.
{"formula": "TlCaP3O9", "space_group": "P-6c2", "property": "orbital make-up of the electronic states", "method": {"name": "r²SCAN, with Löwdin's projections of the states", "program": "our DFT code", "known_error": "In our tests on 61 crystals, our DFT code and VASP agreed within 0.05 eV on a centre and 1 point on a share nine times in ten, but another choice of orbitals often changes a share by 10 to 60% of itself, and typically moves a centre by 0.1 eV, or by 0.3 for an early metal's d and 0.7 for a metal's p."}, "notes": ["Our DFT code projects the states on free atoms' orbitals, made orthogonal by Löwdin's method, and our own script averages over energy, so counts and shares are approximate.", "A shell's centre is the mean energy of the middle 80% of its filled states, over all its element's atoms, and its marks are the means around their 10% and 90% points. Its count includes its share of the bonds, so a formally empty shell has one too.", "Energies are from the valence-band top, and states are counted down to −12 eV, or −17 for Tl 6s. A shell may have gaps between its marks, so its centre is a mean and needn't be a level. Weight in a distant band can pull a mark far out, and the centre too.", "The shares of the highest filled and the lowest empty state are means over any states that are degenerate with them. Those within 0.3 eV can differ, since a flatter band nearby can outweigh that state.", "The rest of the states lies in shells that aren't named, such as most elements' outer s, or in no orbital, as between the atoms. Most metals' empty p shells aren't projected on, so their neighbours' counts and shares take in part of that weight.", "The empty d shell of Ca is projected on for the shares, and not for the counts.", "The d shell of Ca is wide enough to take in part of the neighbours' states, so its weight in the filled states can be too high.", "These states are calculated without spin–orbit coupling, which would split Tl 6p.", "The remaining notes are on the crystal's structure and ground state.", "The gap in r²SCAN is typically 20 to 30% too narrow, by our tests.", "With spin–orbit coupling a gap in r²SCAN is usually too narrow, so it needn't be nearer the real one than the gap without."], "caution": "Some of these results are doubtful; see the notes after them.", "structure": {"cell": {"a": 6.905, "c": 10.494}, "sites": [["Tl", "2a", 0, 0, 0], ["Ca", "2c", "1/3", "2/3", 0], ["P", "6k", 0.4437, 0.0642, 0.25], ["O", "6k", 0.4402, 0.2945, 0.25], ["O", "12l", 0.0542, 0.3971, 0.1283]], "relaxed_in": "r²SCAN", "starting_structure": "a guess, made by putting other elements into another crystal's structure, and relaxing or resizing it with learned potentials"}, "values": {"filled_shells": {"Tl 6s": {"electrons_per_atom": 2.0, "centre_eV": -2.11, "lower_mark_eV": -4.7, "upper_mark_eV": -0.3}, "Tl 6p": {"electrons_per_atom": 0.4, "centre_eV": -3.3, "lower_mark_eV": -5.7, "upper_mark_eV": -1.3}, "P 3p": {"electrons_per_atom": 1.1, "centre_eV": -6.06, "lower_mark_eV": -10.6, "upper_mark_eV": -2.4}, "O 2p": {"electrons_per_atom": 5.0, "centre_eV": -3.24, "lower_mark_eV": -7.5, "upper_mark_eV": -0.8}}, "shares_within_0.3_eV_of_the_valence_band_top_percent": {"O 2p": 66, "Tl 6s": 30, "the rest": 3}, "shares_within_0.3_eV_of_the_conduction_band_bottom_percent": {"Tl 6p": 83, "O 2p": 6, "Ca 3d": 1, "the rest": 10}, "shares_of_the_highest_filled_state_percent": {"O 2p": 69, "Tl 6s": 28, "the rest": 2}, "shares_of_the_lowest_empty_state_percent": {"Tl 6p": 84, "O 2p": 5, "the rest": 11}}, "ground_state": {"method": "r²SCAN", "program": "our DFT code", "energy_above_hull_meV_per_atom": 0, "magnetic_order": "none"}, "notes_on_the_results": {"notes": ["What a shell has below the lowest energy that is counted, as in the 2s bands of N, O and F, is left out, so its count can be short. That limit may run through a band here, so the marks and centres of P 3p may depend on it."]}, "run_times": {"this_property": ["Our DFT code, r²SCAN single point with density of states, 2 runs (28 atoms, 75 k-points, 600-point k-mesh for the density of states): 32 to 44 s each on 16 vCPUs (AMD EPYC).", "Of these, the runs added for the analysis of the shells (methods run: r²SCAN) used 12 vCPU-minutes.", "Of these, the runs added for the analysis of the band edges (methods run: r²SCAN) used 8.5 vCPU-minutes.", "A calculation may also rest on runs that weren't added for it."]}}